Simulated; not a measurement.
{"subject": "Diffusion of P along the (11-23)[1-100] symmetric tilt boundary of Ru (hcp)", "series": ["Solutes and the host's own atoms diffusing along the (11-23)[1-100] symmetric tilt boundary of Ru (hcp), in which the moving element changes", "Diffusion of P along grain boundaries of Ru (hcp), in which the boundary changes", "Diffusion of P along the (11-23)[1-100] symmetric tilt boundary of metals, in which the host changes"], "method": "Plane-wave PAW r²SCAN, at a cutoff of 450 eV, with no spin–orbit coupling, zero-point energy, tunnelling or entropy. The periodic cell has 156 sites and one defect, 9.2 Å from its images. Its size is fixed, as are the atoms at its second boundary, 13.0 Å away. The perfect crystal's cell has 96 sites, and meshes that are about as dense. A learned potential proposed the defect's forms and the hops between them, some of several atoms at once, within about 4.5 Å of the boundary. An optimiser of ours then relaxed on r²SCAN's forces the forms that might be lowest, and the forms and saddles of the lowest routes, aiming at 0.03 eV/Å, on 4 k-points and with a Gaussian smearing of 0.25 eV. Those runs had no spin. Hops in which atoms pass from site to site in a ring round the cell were left out. Each relaxed hop was traced from end to end, in steps that move no atom by more than about 1 Å, so a short one may have no points but its ends and its top. No frequencies were calculated. Each energy is a single point on 25 k-points, with a search for lower electronic states, extrapolated from a smearing of 0.15 eV. There the program solves a few k-points and interpolates to the rest, and the search's trials take a coarser mesh. The other methods are such single points on r²SCAN's deciding structures, on 25 k-points, scaled to their own volume of Ru: PBEsol (360 eV, lengths × 0.9954) and RPBE (360 eV, lengths × 1.0116). Lengths, charges and moments are r²SCAN's. A route is a chain of hops that carries P on without end, at least partly along the named direction, and its migration barrier is its highest point over that defect's lowest form. A guest and its vacancy or extra atom travel together, within about half the cell's width, so routes on which they part are left out. Each activation energy counts from the lowest state in its own cell, so where the boundary binds the mover it can have a higher one than the crystal and still carry more. An activation energy adds the cost of forming that defect from the lowest state of P in the same cell, with the host's atoms taken from or given to the perfect crystal.", "known_errors": "In random cases without a gap, a second search, twice as hard and on another potential, changed the easiest direction's value by 0.03 eV on average (2% of the mean value), and by over 0.1 eV in 4 of 32, and the other direction's by 0.02 eV on average (1% of the mean value), and by over 0.1 eV in 3 of 32. In tests, mostly of metals' grain boundaries, a new search in a cell of about twice the area changed the easiest direction's value by 0.15 eV on average (8% of the mean value), and by over 0.1 eV in 7 of 12, and the other direction's by 0.13 eV on average (6% of the mean value), and by over 0.1 eV in 3 of 11. One ordered boundary or interface at 0 K isn't a real one, which is more disordered and has many routes.", "lab_check": "This sort missed its lab check, of activation energies in metals. Differences between guests in one metal were off by 0.41 eV, or 148% of their measured size. Differences between metals' self-diffusion were off by 0.50 eV, or 54% of their measured size. Most guests' measurements are of the triple product, which includes segregation, and were compared with the route's top over the guest in the perfect crystal. The median of three of our higher-energy boundaries stood for a polycrystal. Each was taken in its easiest direction, though a real polycrystal needs the harder ones too.", "clean_boundary": {"method": "r²SCAN", "crystal": "hcp", "disorientation_deg": 87.18, "energy_J_m2": 1.886, "excess_volume_A": 0.29, "work_of_separation_J_m2": 5.13, "roomiest_hole_radius_A": 2.09, "roomiest_hole_radius_in_the_bulk_A": 1.89, "repeat_in_coincidence_cells": 1, "found_by": "A search of 1,621 trials on interatomic potentials, ranked by the learned PET-MAD, varied the grains' slide, the boundary's number of atoms and its repeat, at the crystal's composition. r²SCAN relaxed the lowest candidates, and this is the lowest of those that ended soundly, or the simplest that ties with it."}, "in_the_perfect_crystal": [{"defect": "P on a site", "searched": {"PET-MAD": {"starts": 5, "forms": 1}, "r²SCAN": {"forms": 1}}, "forms": [{"form": "A", "P": {"neighbours_A": {"Ru": [2.63, 2.63, 2.63, 2.63, 2.63, 2.64, 2.71, 2.72, 2.72, 2.72, 2.73, 2.73]}, "next_atom_beyond_those_A": 3.78, "Voronoi_volume_A3": 13.5, "from_the_nearest_Ru_site_A": 0.01, "Bader_charge_e": -0.37}, "over_the_lowest_form_eV": {"r²SCAN": 0.0}}], "lowest_form_over_the_lowest_state_of_P_here_eV": {"r²SCAN": 0.0, "PBEsol": 0.0, "RPBE": 0.0}}, {"defect": "P in place of Ru, with one Ru vacancy", "searched": {"PET-MAD": {"starts": 40, "forms": 12, "paths": 40}, "r²SCAN": {"forms": 3, "paths": 2, "further_tops_looked_at": 1}}, "forms": [{"form": "A", "P": {"neighbours_A": {"Ru": [2.57, 2.57, 2.58, 2.58, 2.66, 2.69, 2.69, 2.72, 2.72, 2.81, 2.81]}, "next_atom_beyond_those_A": 3.72, "Voronoi_volume_A3": 14.6, "from_the_nearest_Ru_site_A": 0.11, "Bader_charge_e": -0.38}, "emptiest_Ru_site_before_it_was_emptied": {"neighbours_A": {"Ru": [2.64, 2.64, 2.64, 2.64, 2.64, 2.64, 2.7, 2.7, 2.7, 2.7, 2.7, 2.7]}, "next_atom_beyond_those_A": 3.78, "Voronoi_volume_A3": 13.5}, "nearest_atom_to_that_site_now_A": 2.54, "P_to_that_A": 2.54, "over_the_lowest_form_eV": {"r²SCAN": 0.0}}, {"form": "B", "P": {"neighbours_A": {"Ru": [2.31, 2.32, 2.32, 2.32]}, "next_atom_beyond_those_A": 3.02, "Voronoi_volume_A3": 16.4, "from_the_nearest_Ru_site_A": 1.31, "Bader_charge_e": -0.11}, "emptiest_Ru_site_before_it_was_emptied": {"neighbours_A": {"Ru": [2.64, 2.64, 2.64, 2.64, 2.64, 2.64, 2.7, 2.7, 2.7, 2.7, 2.7, 2.7]}, "next_atom_beyond_those_A": 3.78, "Voronoi_volume_A3": 13.5}, "nearest_atom_to_that_site_now_A": 1.33, "P_to_that_A": 1.33, "over_the_lowest_form_eV": {"r²SCAN": 0.08}}, {"form": "C", "P": {"neighbours_A": {"Ru": [2.57, 2.58, 2.59, 2.59, 2.59, 2.6, 2.69, 2.7, 2.75, 2.85, 2.86]}, "next_atom_beyond_those_A": 3.66, "Voronoi_volume_A3": 14.4, "from_the_nearest_Ru_site_A": 0.16, "Bader_charge_e": -0.39}, "emptiest_Ru_site_before_it_was_emptied": {"neighbours_A": {"Ru": [2.64, 2.64, 2.64, 2.64, 2.64, 2.64, 2.7, 2.7, 2.7, 2.7, 2.7, 2.7]}, "next_atom_beyond_those_A": 3.78, "Voronoi_volume_A3": 13.5}, "nearest_atom_to_that_site_now_A": 2.61, "P_to_that_A": 2.71, "over_the_lowest_form_eV": {"r²SCAN": 0.09}}], "lowest_form_over_the_lowest_state_of_P_here_eV": {"r²SCAN": 2.3, "PBEsol": 2.54, "RPBE": 2.17}, "main_hops": [{"hop": 1, "between_forms": ["A", "B"], "atoms_that_move_A": [["P", 1.21]], "P_at_the_top": {"neighbours_A": {"Ru": [2.35, 2.35, 2.35, 2.35]}, "next_atom_beyond_those_A": 2.86, "Voronoi_volume_A3": 16.2, "Bader_charge_e": -0.17}, "top_over_its_two_ends_eV": {"r²SCAN": [0.1, 0.02]}, "top_over_the_lowest_form_eV": {"r²SCAN": 0.1}}, {"hop": 2, "between_forms": ["A", "C"], "atoms_that_move_A": [["Ru", 2.57]], "Ru_at_the_top": {"neighbours_A": {"P": [2.25], "Ru": [2.42, 2.54, 2.72, 2.74, 2.82]}, "next_atom_beyond_those_A": 2.93, "Voronoi_volume_A3": 17.3, "Bader_charge_e": 0.05}, "top_over_its_two_ends_eV": {"r²SCAN": [1.32, 1.23]}, "top_over_the_lowest_form_eV": {"r²SCAN": 1.32}}], "lowest_route_in_any_direction": {"hops_in_a_repeat": 8, "repeat_A": 4.26, "highest_hop": 2, "migration_barrier_eV": {"r²SCAN": 1.32, "PBEsol": 1.42, "RPBE": 1.18}}}, {"defect": "P as an interstitial, or on a site beside an interstitial Ru atom", "searched": {"PET-MAD": {"starts": 87, "forms": 15, "paths": 246}, "r²SCAN": {"forms": 2, "paths": 1, "further_tops_looked_at": 11}}, "forms": [{"form": "A", "P": {"neighbours_A": {"Ru": [2.13, 2.13, 2.13, 2.13, 2.13, 2.13]}, "next_atom_beyond_those_A": 3.34, "Voronoi_volume_A3": 9.7, "from_the_nearest_Ru_site_A": 1.89, "Bader_charge_e": 0.13}, "over_the_lowest_form_eV": {"r²SCAN": 0.0}}], "lowest_form_over_the_lowest_state_of_P_here_eV": {"r²SCAN": 3.06, "PBEsol": 3.37, "RPBE": 2.77}, "main_hops": [{"hop": 1, "between_forms": ["A", "A"], "atoms_that_move_A": [["P", 2.71]], "P_at_the_top": {"neighbours_A": {"Ru": [2.04, 2.07, 2.07, 2.17]}, "next_atom_beyond_those_A": 2.85, "Voronoi_volume_A3": 11.5, "Bader_charge_e": 0.52}}], "lowest_route_in_any_direction": {"hops_in_a_repeat": 1, "repeat_A": 2.7, "highest_hop": 1}}], "at_the_boundary": [{"defect": "P on a site", "searched": {"PET-MAD": {"starts": 25, "forms": 9}, "r²SCAN": {"forms": 2}}, "forms": [{"form": "A", "P": {"height_A": 0.8, "neighbours_A": {"Ru": [2.4, 2.43, 2.43, 2.46, 2.46, 2.6, 2.7, 2.83, 2.87, 2.98]}, "next_atom_beyond_those_A": 3.54, "Voronoi_volume_A3": 13.8, "from_the_nearest_Ru_site_A": 0.33, "Bader_charge_e": -0.28}, "over_the_lowest_form_eV": {"r²SCAN": 0.0}}, {"form": "B", "P": {"height_A": 1.35, "neighbours_A": {"Ru": [2.37, 2.44, 2.51, 2.51, 2.54, 2.57, 2.59, 2.63, 2.7]}, "next_atom_beyond_those_A": 3.26, "Voronoi_volume_A3": 13.3, "from_the_nearest_Ru_site_A": 0.19, "Bader_charge_e": -0.32}, "over_the_lowest_form_eV": {"r²SCAN": 0.05}}], "lowest_form_over_the_lowest_state_of_P_here_eV": {"r²SCAN": 0.0, "PBEsol": 0.0, "RPBE": 0.0}}, {"defect": "P in place of Ru, with one Ru vacancy", "searched": {"PET-MAD": {"starts": 292, "forms": 304, "paths": 1075}, "r²SCAN": {"forms": 21, "paths": 22, "further_tops_looked_at": 25}}, "forms": [{"form": "A", "P": {"height_A": 0.04, "neighbours_A": {"Ru": [2.31, 2.31, 2.39, 2.53, 2.55, 2.68, 2.72, 2.77]}, "next_atom_beyond_those_A": 3.38, "Voronoi_volume_A3": 14.9, "from_the_nearest_Ru_site_A": 1.0, "Bader_charge_e": -0.29}, "emptiest_Ru_site_before_it_was_emptied": {"height_A": 0.58, "neighbours_A": {"Ru": [2.49, 2.52, 2.54, 2.63, 2.68, 2.68, 2.74, 2.74, 2.78, 2.94, 3.2, 3.23]}, "next_atom_beyond_those_A": 3.66, "Voronoi_volume_A3": 14.6}, "nearest_atom_to_that_site_now_A": 2.2, "P_to_that_A": 2.2, "over_the_lowest_form_eV": {"r²SCAN": 0.0}}, {"form": "B", "P": {"height_A": 0.83, "neighbours_A": {"Ru": [2.38, 2.38, 2.44, 2.46, 2.46, 2.55, 2.77, 2.77, 2.89]}, "next_atom_beyond_those_A": 3.47, "Voronoi_volume_A3": 14.0, "from_the_nearest_Ru_site_A": 0.3, "Bader_charge_e": -0.3}, "emptiest_Ru_site_before_it_was_emptied": {"height_A": 0.58, "neighbours_A": {"Ru": [2.49, 2.52, 2.54, 2.63, 2.68, 2.68, 2.74, 2.74, 2.78, 2.94, 3.2, 3.23]}, "next_atom_beyond_those_A": 3.66, "Voronoi_volume_A3": 14.6}, "nearest_atom_to_that_site_now_A": 2.32, "P_to_that_A": 2.83, "over_the_lowest_form_eV": {"r²SCAN": 0.1}}, {"form": "C", "P": {"height_A": 0.4, "neighbours_A": {"Ru": [2.37, 2.44, 2.44, 2.49, 2.52, 2.63, 2.76, 2.92]}, "next_atom_beyond_those_A": 3.32, "Voronoi_volume_A3": 15.1, "from_the_nearest_Ru_site_A": 0.56, "Bader_charge_e": -0.31}, "emptiest_Ru_site_before_it_was_emptied": {"height_A": 1.21, "neighbours_A": {"Ru": [2.43, 2.57, 2.57, 2.61, 2.62, 2.67, 2.68, 2.68, 2.73, 2.92, 3.23]}, "next_atom_beyond_those_A": 3.66, "Voronoi_volume_A3": 14.2}, "nearest_atom_to_that_site_now_A": 2.2, "P_to_that_A": 2.51, "over_the_lowest_form_eV": {"r²SCAN": 0.91}}, {"form": "D", "P": {"height_A": 0.85, "neighbours_A": {"Ru": [2.38, 2.42, 2.43, 2.5, 2.51, 2.51, 2.6, 2.75, 2.75, 2.83]}, "next_atom_beyond_those_A": 3.47, "Voronoi_volume_A3": 13.0, "from_the_nearest_Ru_site_A": 0.35, "Bader_charge_e": -0.3}, "emptiest_Ru_site_before_it_was_emptied": {"height_A": 2.03, "neighbours_A": {"Ru": [2.52, 2.57, 2.64, 2.66, 2.68, 2.68, 2.7, 2.73, 2.75, 2.77, 2.8, 3.2]}, "next_atom_beyond_those_A": 3.7, "Voronoi_volume_A3": 14.2}, "nearest_atom_to_that_site_now_A": 2.03, "P_to_that_A": 3.54, "over_the_lowest_form_eV": {"r²SCAN": 1.01}}, {"form": "E", "P": {"height_A": 0.27, "neighbours_A": {"Ru": [2.35, 2.36, 2.5, 2.51, 2.63]}, "next_atom_beyond_those_A": 3.13, "Voronoi_volume_A3": 16.8, "from_the_nearest_Ru_site_A": 1.01, "Bader_charge_e": -0.27}, "emptiest_Ru_site_before_it_was_emptied": {"height_A": 1.21, "neighbours_A": {"Ru": [2.43, 2.57, 2.57, 2.61, 2.62, 2.67, 2.68, 2.68, 2.73, 2.92, 3.23]}, "next_atom_beyond_those_A": 3.66, "Voronoi_volume_A3": 14.2}, "nearest_atom_to_that_site_now_A": 1.85, "P_to_that_A": 1.85, "over_the_lowest_form_eV": {"r²SCAN": 1.42}}], "lowest_form_over_the_lowest_state_of_P_here_eV": {"r²SCAN": 1.01, "PBEsol": 1.22, "RPBE": 0.96}, "main_hops": [{"hop": 1, "between_forms": ["one that isn't listed", "D"], "atoms_that_move_A": [["Ru", 2.4], ["P", 1.47]], "P_at_the_top": {"height_A": 0.83, "neighbours_A": {"Ru": [2.41, 2.42, 2.48, 2.5, 2.5, 2.52, 2.6, 2.7, 2.77, 2.82, 3.03]}, "next_atom_beyond_those_A": 3.5, "Voronoi_volume_A3": 12.8, "Bader_charge_e": -0.31}, "top_over_the_lowest_form_eV": {"r²SCAN": 1.49}}, {"hop": 2, "between_forms": ["A", "D"], "atoms_that_move_A": [["Ru", 2.0], ["P", 1.32]], "P_at_the_top": {"height_A": 0.86, "neighbours_A": {"Ru": [2.34, 2.38, 2.41, 2.44, 2.49, 2.53, 2.73, 2.77, 2.8, 2.83]}, "next_atom_beyond_those_A": 3.41, "Voronoi_volume_A3": 12.7, "Bader_charge_e": -0.3, "moment_muB": 0.01}, "top_over_its_two_ends_eV": {"r²SCAN": [1.54, 0.52]}, "top_over_the_lowest_form_eV": {"r²SCAN": 1.54}}, {"hop": 3, "between_forms": ["one that isn't listed", "one that isn't listed"], "atoms_that_move_A": [["Ru", 2.28]], "Ru_at_the_top": {"height_A": 0.62, "neighbours_A": {"Ru": [2.38, 2.43, 2.55, 2.78, 2.81, 2.94]}, "next_atom_beyond_those_A": 3.07, "Voronoi_volume_A3": 18.0, "Bader_charge_e": 0.08}, "top_over_the_lowest_form_eV": {"r²SCAN": 1.72}}, {"hop": 4, "between_forms": ["one that isn't listed", "one that isn't listed"], "atoms_that_move_A": [["Ru", 2.04]], "Ru_at_the_top": {"height_A": 0.87, "neighbours_A": {"Ru": [2.48, 2.52, 2.55, 2.59, 2.77, 2.85, 2.86, 3.08]}, "next_atom_beyond_those_A": 3.29, "Voronoi_volume_A3": 17.3, "Bader_charge_e": 0.03}, "top_over_the_lowest_form_eV": {"r²SCAN": 1.73}}, {"hop": 5, "between_forms": ["E", "C"], "atoms_that_move_A": [["Ru", 2.03], ["P", 1.1]], "P_at_the_top": {"height_A": 0.34, "neighbours_A": {"Ru": [2.38, 2.41, 2.44, 2.51, 2.53, 2.63, 2.69]}, "next_atom_beyond_those_A": 2.96, "Voronoi_volume_A3": 14.5, "Bader_charge_e": -0.33, "moment_muB": 0.0}, "top_over_its_two_ends_eV": {"r²SCAN": [0.35, 0.85]}, "top_over_the_lowest_form_eV": {"r²SCAN": 1.77}}], "lowest_route_along_[1-100]": {"hops_in_a_repeat": 9, "repeat_A": {"[1-100]": 4.68, "[11-2-2]": 0.0}, "highest_hop": 2, "migration_barrier_eV": {"r²SCAN": 1.54, "PBEsol": 1.51, "RPBE": 1.4}}, "lowest_route_along_[11-2-2]": {"hops_in_a_repeat": 18, "repeat_A": {"[1-100]": 2.34, "[11-2-2]": 5.88}, "highest_hop": 5, "migration_barrier_eV": {"r²SCAN": 1.77, "PBEsol": 1.71, "RPBE": 1.61}}}, {"defect": "P as an interstitial, or on a site beside an interstitial Ru atom", "searched": {"PET-MAD": {"starts": 166, "forms": 52, "paths": 127}, "r²SCAN": {"forms": 3, "paths": 4, "further_tops_looked_at": 4}}, "forms": [{"form": "A", "P": {"height_A": 0.35, "neighbours_A": {"Ru": [2.23, 2.25, 2.27, 2.31, 2.31, 2.4, 2.6, 2.69]}, "next_atom_beyond_those_A": 3.24, "Voronoi_volume_A3": 11.4, "from_the_nearest_Ru_site_A": 1.7, "Bader_charge_e": -0.17}, "host_atoms_well_off_their_sites": 1, "over_the_lowest_form_eV": {"r²SCAN": 0.0}}, {"form": "B", "P": {"height_A": 0.14, "neighbours_A": {"Ru": [2.19, 2.22, 2.23, 2.35, 2.39, 2.45, 2.51]}, "next_atom_beyond_those_A": 3.0, "Voronoi_volume_A3": 11.5, "from_the_nearest_Ru_site_A": 1.82, "Bader_charge_e": -0.16}, "over_the_lowest_form_eV": {"r²SCAN": 0.2}}], "lowest_form_over_the_lowest_state_of_P_here_eV": {"r²SCAN": 0.1, "PBEsol": 0.14, "RPBE": 0.03}, "main_hops": [{"hop": 1, "between_forms": ["A", "A"], "atoms_that_move_A": [["P", 3.51], ["Ru", 0.96], ["Ru", 0.96]], "P_at_the_top": {"height_A": 0.0, "neighbours_A": {"Ru": [2.16, 2.24, 2.24, 2.35, 2.36, 2.78, 2.79]}, "next_atom_beyond_those_A": 3.53, "Voronoi_volume_A3": 13.1, "Bader_charge_e": -0.11}, "top_over_its_two_ends_eV": {"r²SCAN": [0.85, 0.85]}, "top_over_the_lowest_form_eV": {"r²SCAN": 0.85}}, {"hop": 2, "between_forms": ["A", "B"], "atoms_that_move_A": [["P", 5.47], ["Ru", 0.92]], "P_at_the_top": {"height_A": 1.04, "neighbours_A": {"Ru": [2.16, 2.2, 2.2, 2.23, 2.28]}, "next_atom_beyond_those_A": 2.66, "Voronoi_volume_A3": 12.1, "Bader_charge_e": -0.03}, "top_over_its_two_ends_eV": {"r²SCAN": [1.84, 1.64]}, "top_over_the_lowest_form_eV": {"r²SCAN": 1.84}}], "lowest_route_along_[1-100]": {"hops_in_a_repeat": 2, "repeat_A": {"[1-100]": 4.68, "[11-2-2]": 0.0}, "highest_hop": 1, "migration_barrier_eV": {"r²SCAN": 0.85, "PBEsol": 0.98, "RPBE": 0.83}}, "lowest_route_along_[11-2-2]": {"hops_in_a_repeat": 3, "repeat_A": {"[1-100]": 2.34, "[11-2-2]": 5.88}, "highest_hop": 2, "migration_barrier_eV": {"r²SCAN": 1.84, "PBEsol": 1.96, "RPBE": 1.71}}}], "result": {"in the perfect crystal": {"carried_in_r²SCAN_by": "P in place of Ru, with one Ru vacancy", "activation_energy_eV": {"r²SCAN": 3.62, "PBEsol": 3.96, "RPBE": 3.35}}, "along [1-100]": {"carried_in_r²SCAN_by": "P as an interstitial, or on a site beside an interstitial Ru atom", "activation_energy_eV": {"r²SCAN": 0.95, "PBEsol": 1.12, "RPBE": 0.87}}, "along [11-2-2]": {"carried_in_r²SCAN_by": "P as an interstitial, or on a site beside an interstitial Ru atom", "activation_energy_eV": {"r²SCAN": 1.94, "PBEsol": 2.09, "RPBE": 1.74}}, "segregation_energy_eV_negative_if_bound": {"r²SCAN": -1.71, "PBEsol": -1.69, "RPBE": -1.6}, "easiest_top_over_the_lowest_state_in_the_perfect_crystal_eV": {"r²SCAN": -0.76, "PBEsol": -0.57, "RPBE": -0.74}, "easiest_direction_less_the_perfect_crystal_eV": {"r²SCAN": -2.67, "PBEsol": -2.84, "RPBE": -2.49}, "agreement": "The methods agree on the sign. In r²SCAN, PBEsol and RPBE the activation energy is lower along the boundary. They span 0.35 eV, or 12% of the largest.", "with_the_segregation_energy_counted": {"about": "That difference plus the segregation energy is the change in the activation energy of the flux of P, while it's dilute and in equilibrium with the perfect crystal. A strongly bound one soon fills its sites, and then gains less.", "easiest_direction_less_the_perfect_crystal_eV": {"r²SCAN": -4.38, "PBEsol": -4.53, "RPBE": -4.09}, "agreement": "The methods agree on the sign. In r²SCAN, PBEsol and RPBE that flux has a lower activation energy along the boundary. They span 0.44 eV, or 10% of the largest."}, "log10_rates": {"about": "The common logarithm of (kT/h) exp(−E/kT), per second, with that activation energy as E. The prefactor is assumed, and entropies and correlation are left out, so it may be off by a few powers of ten.", "at_100_C": {"easiest direction": {"r²SCAN": 0.1, "PBEsol": -2.2, "RPBE": 1.1, "spread": 3.3}, "perfect crystal": {"r²SCAN": -36.0, "PBEsol": -40.6, "RPBE": -32.4, "spread": 8.2}}, "at_400_C": {"easiest direction": {"r²SCAN": 6.0, "PBEsol": 4.8, "RPBE": 6.6, "spread": 1.8}, "perfect crystal": {"r²SCAN": -14.0, "PBEsol": -16.5, "RPBE": -11.9, "spread": 4.6}}}}, "structures": {"of": "P as an interstitial, or on a site beside an interstitial Ru atom, at the boundary, relaxed in r²SCAN", "cell_A": [[7.0255, -5.8839, 0.0], [7.0255, 5.8839, 0.0], [0.0, 0.0, 26.038]], "boundary_at_z_A": 13.02, "symbols": "Ru Ru Ru Ru Ru Ru Ru Ru Ru Ru Ru Ru Ru Ru Ru Ru Ru Ru Ru Ru Ru Ru Ru Ru Ru Ru Ru Ru Ru Ru Ru Ru Ru Ru Ru Ru Ru Ru Ru Ru Ru Ru Ru Ru Ru Ru Ru Ru Ru Ru Ru Ru Ru Ru Ru Ru Ru Ru Ru Ru Ru Ru Ru Ru Ru Ru Ru Ru Ru Ru Ru Ru Ru Ru Ru Ru Ru Ru Ru Ru Ru Ru Ru Ru Ru Ru Ru Ru Ru Ru Ru Ru Ru Ru Ru Ru Ru Ru Ru Ru Ru Ru Ru Ru Ru Ru Ru Ru Ru Ru Ru Ru Ru Ru Ru Ru Ru Ru Ru Ru Ru Ru Ru Ru Ru Ru Ru Ru Ru Ru Ru Ru Ru Ru Ru Ru Ru Ru Ru Ru Ru Ru Ru Ru Ru Ru Ru Ru Ru Ru Ru Ru Ru Ru Ru Ru P", "lowest_form_A": [[2.34, 2.72, 0.0], [1.21, 0.24, 0.58], [-0.11, 3.74, 1.21], [3.74, 1.25, 1.69], [0.95, 1.25, 24.35], [0.11, 3.74, 24.83], [3.48, 0.24, 25.46], [7.02, 2.72, 0.0], [5.89, 0.24, 0.58], [4.57, 3.74, 1.21], [8.42, 1.25, 1.69], [5.63, 1.25, 24.35], [4.79, 3.74, 24.83], [8.16, 0.24, 25.46], [11.71, 2.72, 0.0], [10.58, 0.24, 0.58], [9.26, 3.74, 1.21], [13.1, 1.25, 1.69], [10.31, 1.25, 24.35], [9.48, 3.74, 24.83], [12.84, 0.24, 25.46], [2.17, 4.58, 2.02], [1.37, 2.12, 2.55], [-0.18, 5.54, 3.07], [-0.97, 3.08, 3.58], [-0.17, 0.59, 4.06], [1.38, 3.99, 4.53], [2.16, 1.52, 5.01], [-0.96, 4.92, 5.51], [-0.18, 2.45, 5.99], [3.71, -0.04, 6.48], [2.16, 3.36, 6.98], [1.37, 0.89, 7.45], [-0.19, 4.28, 7.96], [3.72, 1.82, 8.44], [2.15, 5.24, 8.93], [1.37, 2.74, 9.39], [2.16, 0.26, 9.87], [-0.97, 3.68, 10.44], [-0.17, 1.19, 10.88], [1.34, 4.58, 11.34], [2.18, 2.08, 11.78], [-1.12, 5.52, 12.35], [0.01, 3.05, 13.08], [1.13, 5.64, 13.62], [2.42, 2.17, 14.26], [-1.33, 4.71, 14.71], [0.18, 1.4, 15.23], [0.99, 3.81, 15.61], [2.52, 0.42, 16.16], [3.32, 2.84, 16.64], [2.53, 5.32, 17.12], [0.97, 1.92, 17.65], [0.2, 4.38, 18.09], [3.31, 0.97, 18.59], [2.53, 3.45, 19.07], [0.97, 0.04, 19.56], [0.17, 2.51, 20.05], [0.96, 4.99, 20.53], [2.53, 1.57, 21.03], [-1.38, 4.04, 21.52], [0.17, 0.63, 21.97], [0.97, 3.12, 22.46], [0.18, 5.57, 22.97], [3.31, 2.14, 23.49], [2.52, 4.6, 24.02], [6.86, 4.58, 2.02], [6.06, 2.11, 2.55], [4.51, 5.54, 3.07], [3.72, 3.08, 3.58], [4.51, 0.59, 4.06], [6.06, 3.98, 4.52], [6.84, 1.51, 5.01], [3.72, 4.93, 5.51], [4.51, 2.45, 6.0], [8.4, -0.04, 6.49], [6.84, 3.36, 6.97], [6.06, 0.88, 7.46], [4.49, 4.3, 7.96], [8.39, 1.82, 8.45], [6.85, 5.22, 8.89], [6.06, 2.73, 9.37], [6.84, 0.26, 9.9], [3.68, 3.69, 10.43], [4.5, 1.21, 10.91], [6.0, 4.58, 11.24], [6.86, 2.05, 11.77], [3.66, 5.52, 12.43], [4.49, 2.92, 12.91], [6.04, 6.34, 13.24], [7.24, 2.1, 14.25], [3.28, 4.65, 14.71], [4.84, 1.29, 15.12], [5.63, 3.76, 15.63], [7.22, 0.37, 16.16], [8.01, 2.84, 16.64], [7.2, 5.31, 17.12], [5.65, 1.93, 17.58], [4.87, 4.4, 18.08], [7.99, 0.96, 18.58], [7.21, 3.44, 19.07], [5.66, 0.03, 19.55], [4.87, 2.51, 20.04], [5.65, 4.98, 20.53], [7.22, 1.57, 21.02], [3.31, 4.04, 21.52], [4.86, 0.63, 21.97], [5.66, 3.11, 22.45], [4.87, 5.56, 22.97], [7.99, 2.14, 23.49], [7.2, 4.6, 24.02], [11.54, 4.58, 2.02], [10.74, 2.11, 2.55], [9.19, 5.54, 3.07], [8.4, 3.08, 3.58], [9.2, 0.58, 4.07], [10.74, 3.98, 4.53], [11.52, 1.52, 5.01], [8.4, 4.93, 5.51], [9.19, 2.44, 6.0], [13.08, -0.04, 6.48], [11.52, 3.37, 6.97], [10.74, 0.88, 7.46], [9.18, 4.29, 7.95], [13.07, 1.81, 8.44], [11.54, 5.22, 8.91], [10.72, 2.74, 9.4], [11.49, 0.3, 9.88], [8.41, 3.66, 10.42], [9.2, 1.19, 11.01], [10.73, 4.6, 11.3], [11.55, 2.09, 11.8], [8.36, 5.5, 12.24], [9.49, 3.12, 13.09], [10.48, 5.65, 13.63], [11.78, 2.36, 14.26], [8.04, 4.74, 14.75], [9.55, 1.32, 15.1], [10.31, 3.85, 15.64], [11.9, 0.39, 16.06], [12.67, 2.86, 16.67], [11.89, 5.33, 17.12], [10.34, 1.91, 17.58], [9.55, 4.38, 18.1], [12.66, 0.97, 18.56], [11.88, 3.44, 19.08], [10.34, 0.04, 19.55], [9.54, 2.51, 20.04], [10.33, 4.99, 20.53], [11.9, 1.57, 21.02], [7.99, 4.03, 21.52], [9.54, 0.63, 21.97], [10.34, 3.11, 22.46], [9.55, 5.57, 22.97], [12.68, 2.14, 23.49], [11.88, 4.6, 24.02], [13.43, -1.83, 13.37]], "top_of_the_easiest_route_A": [[2.34, 2.72, 0.0], [1.21, 0.24, 0.58], [-0.11, 3.74, 1.21], [3.74, 1.25, 1.69], [0.95, 1.25, 24.35], [0.11, 3.74, 24.83], [3.48, 0.24, 25.46], [7.02, 2.72, 0.0], [5.89, 0.24, 0.58], [4.57, 3.74, 1.21], [8.42, 1.25, 1.69], [5.63, 1.25, 24.35], [4.79, 3.74, 24.83], [8.16, 0.24, 25.46], [11.71, 2.72, 0.0], [10.58, 0.24, 0.58], [9.26, 3.74, 1.21], [13.1, 1.25, 1.69], [10.31, 1.25, 24.35], [9.48, 3.74, 24.83], [12.84, 0.24, 25.46], [2.18, 4.59, 2.02], [1.38, 2.13, 2.54], [-0.16, 5.55, 3.07], [-0.95, 3.1, 3.58], [-0.15, 0.6, 4.06], [1.41, 4.01, 4.52], [2.19, 1.55, 5.01], [-0.92, 4.96, 5.5], [-0.14, 2.48, 5.99], [3.76, -0.01, 6.48], [2.2, 3.41, 6.97], [1.43, 0.93, 7.46], [-0.13, 4.33, 7.95], [3.77, 1.89, 8.42], [2.25, 5.26, 8.96], [1.43, 2.8, 9.41], [2.23, 0.33, 9.87], [-0.86, 3.77, 10.41], [-0.1, 1.24, 10.91], [1.46, 4.64, 11.4], [2.25, 2.14, 11.8], [-1.11, 5.57, 12.36], [-0.04, 3.08, 13.02], [0.98, 5.56, 13.74], [2.34, 2.1, 14.25], [-1.42, 4.66, 14.74], [0.12, 1.32, 15.21], [0.89, 3.73, 15.63], [2.42, 0.32, 16.14], [3.23, 2.78, 16.66], [2.46, 5.28, 17.15], [0.9, 1.87, 17.65], [0.13, 4.35, 18.1], [3.25, 0.92, 18.59], [2.47, 3.4, 19.08], [0.92, -0.0, 19.55], [0.13, 2.47, 20.06], [0.92, 4.96, 20.54], [2.49, 1.54, 21.03], [-1.41, 4.01, 21.52], [0.14, 0.6, 21.97], [0.95, 3.1, 22.46], [0.16, 5.55, 22.97], [3.3, 2.13, 23.49], [2.5, 4.59, 24.02], [6.86, 4.59, 2.02], [6.07, 2.13, 2.54], [4.52, 5.55, 3.07], [3.74, 3.1, 3.58], [4.54, 0.61, 4.06], [6.09, 4.01, 4.52], [6.88, 1.54, 5.01], [3.76, 4.96, 5.51], [4.55, 2.48, 5.99], [8.45, -0.0, 6.49], [6.89, 3.4, 6.96], [6.12, 0.92, 7.45], [4.56, 4.34, 7.96], [8.46, 1.87, 8.39], [6.9, 5.27, 8.89], [6.13, 2.77, 9.38], [6.94, 0.31, 9.9], [3.79, 3.71, 10.48], [4.59, 1.22, 10.78], [6.22, 4.58, 11.24], [7.03, 2.1, 11.79], [3.33, 6.22, 12.78], [4.68, 2.28, 13.02], [6.03, 6.22, 13.26], [7.12, 2.14, 14.24], [3.14, 4.59, 14.8], [4.78, 1.23, 15.25], [5.57, 3.72, 15.55], [7.13, 0.34, 16.17], [7.93, 2.81, 16.64], [7.12, 5.27, 17.08], [5.59, 1.9, 17.61], [4.81, 4.35, 18.08], [7.93, 0.93, 18.58], [7.16, 3.41, 19.07], [5.61, -0.0, 19.56], [4.82, 2.48, 20.05], [5.6, 4.96, 20.52], [7.18, 1.55, 21.03], [3.28, 4.01, 21.52], [4.83, 0.61, 21.98], [5.63, 3.1, 22.45], [4.85, 5.55, 22.97], [7.98, 2.13, 23.49], [7.19, 4.59, 24.02], [11.55, 4.59, 2.02], [10.75, 2.13, 2.55], [9.2, 5.55, 3.07], [8.42, 3.1, 3.58], [9.22, 0.6, 4.07], [10.78, 4.01, 4.51], [11.56, 1.54, 5.01], [8.44, 4.96, 5.5], [9.24, 2.47, 5.98], [13.12, -0.01, 6.49], [11.58, 3.39, 6.96], [10.8, 0.91, 7.49], [9.23, 4.34, 7.94], [13.14, 1.86, 8.44], [11.59, 5.26, 8.88], [10.81, 2.8, 9.38], [11.58, 0.34, 9.96], [8.47, 3.72, 10.41], [9.24, 1.31, 10.82], [10.78, 4.66, 11.3], [11.7, 2.27, 11.77], [8.38, 5.55, 12.29], [9.41, 3.08, 13.02], [10.47, 5.58, 13.68], [11.71, 2.27, 14.27], [7.91, 4.65, 14.64], [9.46, 1.24, 15.13], [10.22, 3.77, 15.63], [11.84, 0.34, 16.08], [12.61, 2.8, 16.66], [11.82, 5.27, 17.16], [10.27, 1.86, 17.6], [9.49, 4.33, 18.09], [12.61, 0.92, 18.55], [11.83, 3.4, 19.08], [10.29, -0.0, 19.55], [9.5, 2.48, 20.05], [10.29, 4.96, 20.54], [11.86, 1.54, 21.03], [7.96, 4.01, 21.52], [9.51, 0.61, 21.98], [10.31, 3.1, 22.46], [9.53, 5.55, 22.97], [12.67, 2.13, 23.49], [11.87, 4.59, 24.02], [11.71, -1.44, 13.02]]}, "run_times": ["search for forms and paths on the learned potential PET-MAD, 25 runs (95 to 157 atoms): 2 to 1,724 s each on 8 vCPUs (AMD EPYC, Intel Xeon).", "search for forms and paths on the learned potential PET-MAD, 2 runs (155 to 157 atoms): 3,370 to 5,801 s each on 16 vCPUs (AMD EPYC).", "force constants on the learned potential PET-MAD, from which DFT's optimiser starts, 16 runs (155 to 157 atoms): 39 to 300 s each on 8 vCPUs (AMD EPYC, Intel Xeon).", "r²SCAN relaxations of forms, paths and saddles in the DFT code, 21 runs (155 to 157 atoms): 34 to 213 s each on one H100.", "r²SCAN single point, with a search for lower electronic states, in the DFT code, 17 runs (155 to 157 atoms): 45 to 73 s each on one H100.", "PBEsol stresses of the perfect crystal, for its lattice, in the DFT code (2 atoms): 13 s on 16 vCPUs (AMD EPYC).", "PBEsol single point, with a search for lower electronic states, in the DFT code, 11 runs (155 to 157 atoms): 26 to 35 s each on one H100.", "RPBE stresses of the perfect crystal, for its lattice, in the DFT code (2 atoms): 13 s on 16 vCPUs (AMD EPYC).", "RPBE single point, with a search for lower electronic states, in the DFT code, 10 runs (155 to 157 atoms): 26 to 39 s each on one H100.", "RPBE single point, with a search for lower electronic states, in the DFT code (156 atoms): 25 s on one H200.", "r²SCAN relaxations of forms, paths and saddles in the DFT code, 12 runs (95 to 97 atoms): 143 to 4,014 s each on 8 vCPUs (AMD EPYC, Intel Xeon).", "r²SCAN single point, with a search for lower electronic states, in the DFT code, 9 runs (95 to 97 atoms): 567 to 1,346 s each on 8 vCPUs (AMD EPYC, Intel Xeon).", "PBEsol single point, with a search for lower electronic states, in the DFT code, 6 runs (95 to 97 atoms): 238 to 523 s each on 8 vCPUs (AMD EPYC, AMD EPYC 9755).", "RPBE single point, with a search for lower electronic states, in the DFT code, 6 runs (95 to 97 atoms): 251 to 505 s each on 8 vCPUs (AMD EPYC, AMD EPYC 9755)."]}